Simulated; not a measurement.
{"formula": "Ba2Ni2Au", "space_group": "Immm", "property": "plasma frequency and Fermi velocity", "method": {"name": "r²SCAN", "program": "The DFT code and BoltzTraP2 26.3.1", "known_error": "In our tests on 28 metals, its plasma frequencies missed the measured ones by 13% in the median and were mostly too high, most of all in the magnets Fe and FeSn, at 1.7 and 2.6 times the measured."}, "notes": ["BoltzTraP2 interpolated the bands from 298 irreducible k-points. The sums over the Fermi surface are at 300 K, without spin–orbit coupling. The plasma frequency is Drude's, unscreened. All electrons are taken to have one mean free path λ, which isn't calculated. Correlations that make electrons heavier are left out."], "structure": {"cell": {"a": 4.648, "b": 5.556, "c": 9.47}, "sites": [["Ba", "4i", 0, 0, 0.3082], ["Ni", "4g", 0, 0.2186, 0], ["Au", "2b", 0, 0.5, 0.5]], "relaxed_in": "r²SCAN", "starting_structure": "a guess, made by putting other elements into a known structure and scaling its cell"}, "values": {"plasma_frequency_eV": 3.01, "rms_fermi_velocity_1e5_m_per_s": 3.55, "resistivity_times_mean_free_path_1e-16_ohm_m2": 21.4, "lowest_plasma_frequency_eV": 1.73, "highest_plasma_frequency_eV": 3.79, "resistivity_times_mean_free_path_along_best_axis_1e-16_ohm_m2": 13.0, "resistivity_times_mean_free_path_along_worst_axis_1e-16_ohm_m2": 57.3}, "ground_state": {"method": "r²SCAN", "program": "dft", "energy_above_hull_meV_per_atom": 181, "magnetic_order": "none"}, "notes_on_the_results": {"notes": ["The plasma frequency is 3.79 eV along a, 3.14 along b and 1.73 along c, with a root mean square of 3.01. On their own k-mesh, these sums have 0.67 states per eV and atom at the Fermi level.", "The resistivity times λ is 13.0 × 10⁻¹⁶ Ω m² along a, 21.8 along b and 57.3 along c, with a harmonic mean of 21.4."]}, "run_times": {"this_property": ["r²SCAN single point with band energies, 2 runs (5 atoms, 432 k-points): 17 s (bands at 110 k-points) and 26 s (bands at 298 k-points) on 4 vCPUs (AMD EPYC).", "r²SCAN single point with band energies (5 atoms, 432 k-points, bands at 320 k-points): 12 s on 16 vCPUs (AMD EPYC).", "BoltzTraP2, band interpolation and Boltzmann transport, 2 runs (5 atoms, 3 bands): 2 s (110 irreducible k-points) and 3 s (298 irreducible k-points) on 4 vCPUs (AMD EPYC).", "Together these used 6.4 vCPU-minutes."]}}